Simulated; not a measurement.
{"formula": "MgZn2Al2", "space_group": "I4/mmm", "property": "plasma frequency and Fermi velocity", "method": {"name": "r²SCAN", "program": "The DFT code and BoltzTraP2 26.3.1", "known_error": "In our tests on 28 metals, its plasma frequencies missed the measured ones by 13% in the median and were mostly too high, most of all in the magnets Fe and FeSn, at 1.7 and 2.6 times the measured."}, "notes": ["BoltzTraP2 interpolated the bands from 210 irreducible k-points. The sums over the Fermi surface are at 300 K, without spin–orbit coupling. The plasma frequency is Drude's, unscreened. All electrons are taken to have one mean free path λ, which isn't calculated. Correlations that make electrons heavier are left out."], "values": {"plasma_frequency_eV": 7.06, "rms_fermi_velocity_1e5_m_per_s": 11.8, "resistivity_times_mean_free_path_1e-16_ohm_m2": 12.3, "lowest_plasma_frequency_eV": 4.32, "highest_plasma_frequency_eV": 8.09, "resistivity_times_mean_free_path_along_best_axis_1e-16_ohm_m2": 9.59, "resistivity_times_mean_free_path_along_worst_axis_1e-16_ohm_m2": 29.0}, "structure": {"cell": {"a": 3.886, "c": 11.611}, "sites": [["Mg", "2a", 0, 0, 0], ["Zn", "4e", 0, 0, 0.3973], ["Al", "4d", 0, 0.5, 0.25]], "relaxed_in": "r²SCAN", "starting_structure": "a guess, made by putting other elements into another crystal's structure, and relaxing or resizing it with learned potentials"}, "ground_state": {"method": "r²SCAN", "program": "dft", "energy_above_hull_meV_per_atom": 75, "magnetic_order": "none"}, "notes_on_the_results": {"notes": ["The plasma frequency is 8.09 eV in the ab plane and 4.32 along c, with a root mean square of 7.06. On their own k-mesh, these sums have 0.24 states per eV and atom at the Fermi level.", "The resistivity times λ is 9.59 × 10⁻¹⁶ Ω m² in the ab plane and 29.0 along c, with a harmonic mean of 12.3."]}, "run_times": {"this_property": ["r²SCAN single point with band energies, 3 runs (5 atoms, 512 k-points): from 8 s (bands at 87 k-points) to 14 s (bands at 320 k-points) on 4 vCPUs (AMD EPYC), summing to 33 s.", "BoltzTraP2, band interpolation and Boltzmann transport, 2 runs (5 atoms, 5 bands): 12 s (87 irreducible k-points) and 12 s (210 irreducible k-points) on 4 vCPUs (Intel Xeon).", "Together these used 3.8 vCPU-minutes."]}}